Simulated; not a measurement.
{"formula": "PtSe2O5", "space_group": "C2/c", "property": "infrared spectrum", "method": {"name": "r²SCAN+rVV10, from the harmonic vibrations at Γ and the Born charges, with the response to a field in r²SCAN", "program": "dft", "known_error": "In our tests of r²SCAN on 200 measured infrared and Raman lines of 41 crystals, half of the frequencies were within 1.6% and nine in ten within 7%, soft ones worst, but no intensity was compared with a measurement."}, "notes": ["By symmetry, the optical modes are 10Ag + 11Bg, seen in Raman spectra alone; and 12Au + 12Bu, seen in infrared spectra alone.", "The lines are at their harmonic, transverse frequencies. Stability away from Γ wasn't calculated. Only some are described one by one, mostly the strongest. Intensities are areas, averaged over directions and for a mole of the formula as it's written. A relative one has the largest as 100, and is null where symmetry forbids the line. Brackets give the direction of the field that is absorbed. Only the main shares of the kinetic energy are given. A line with no motion named may still stretch bonds.", "The values leave out spin–orbit coupling.", "The remaining notes are on the crystal's structure and ground state.", "In our tests on compounds of Rh, Ir, Pd, Pt or Au with oxygen or a halogen, the gap in r²SCAN+rVV10 was typically 30 to 50% narrower than HSE06's, which may itself be too wide."], "values": {"infrared_active_lines": 24, "strongest_line_cm-1": 697, "its_intensity_km_per_mol": 1323, "total_intensity_km_per_mol": 3289, "highest_polar_longitudinal_frequency_cm-1": 817, "lines": [{"frequency_cm-1": 68, "symmetry": "Bu (⊥ b)", "relative_intensity": 0, "raman_active": false, "kinetic_energy": "Pt 72%, O 15%"}, {"frequency_cm-1": 337, "symmetry": "Bu (⊥ b)", "relative_intensity": 13, "raman_active": false, "kinetic_energy": "O 81%", "motion": "bends Se₂O₅ groups"}, {"frequency_cm-1": 346, "symmetry": "Au (∥ b)", "relative_intensity": 12, "raman_active": false, "kinetic_energy": "O 58%, Se 38%", "motion": "bends Se₂O₅ groups"}, {"frequency_cm-1": 534, "symmetry": "Au (∥ b)", "relative_intensity": 13, "raman_active": false, "kinetic_energy": "O 94%", "motion": "bends Se₂O₅ groups"}, {"frequency_cm-1": 536, "symmetry": "Bu (⊥ b)", "relative_intensity": 28, "raman_active": false, "kinetic_energy": "O 89%", "motion": "bends Se₂O₅ groups"}, {"frequency_cm-1": 570, "symmetry": "Bu (⊥ b)", "relative_intensity": 18, "raman_active": false, "kinetic_energy": "O 92%", "motion": "stretches Se–O antisymmetrically"}, {"frequency_cm-1": 697, "symmetry": "Bu (⊥ b)", "relative_intensity": 100, "raman_active": false, "kinetic_energy": "O 84%, Se 16%", "motion": "stretches Se–O antisymmetrically"}, {"frequency_cm-1": 783, "symmetry": "Au (∥ b)", "relative_intensity": 37, "raman_active": false, "kinetic_energy": "O 88%", "motion": "stretches Se–O symmetrically"}, {"frequency_cm-1": 790, "symmetry": "Bu (⊥ b)", "relative_intensity": 10, "raman_active": false, "kinetic_energy": "O 91%", "motion": "stretches Se–O"}, {"frequency_cm-1": 819, "symmetry": "Bg", "relative_intensity": null, "raman_active": true, "kinetic_energy": "O 86%", "motion": "stretches Se–O"}], "all_absorbing_lines_cm-1": [68, 77, 101, 102, 175, 182, 185, 213, 240, 295, 298, 337, 346, 346, 450, 455, 474, 534, 536, 570, 697, 723, 783, 790], "their_relative_intensities": [1, 0, 0, 2, 0, 0, 0, 0, 1, 0, 0, 13, 12, 10, 2, 0, 0, 13, 28, 18, 100, 0, 37, 10]}, "structure": {"cell": {"a": 12.019, "b": 5.821, "c": 6.812, "beta": 104.14}, "sites": [["Pt", "4a", 0, 0, 0], ["Se", "8f", 0.1394, 0.3964, 0.3081], ["O", "4e", 0, 0.5265, 0.25], ["O", "8f", 0.1289, 0.2248, 0.1044], ["O", "8f", 0.1284, 0.2261, 0.5058]], "relaxed_in": "r²SCAN+rVV10", "starting_structure": "a guess, made by putting other elements into another crystal's structure, and relaxing or resizing it with learned potentials"}, "ground_state": {"method": "r²SCAN+rVV10", "program": "dft", "energy_above_hull_meV_per_atom": 68, "magnetic_order": "none"}, "notes_on_the_results": {"notes": ["The Born charges, as means over directions and each element's atoms, are 1.22 for Pt, 2.99 for Se and −1.44 for O."]}, "run_times": {"this_property": ["r²SCAN+rVV10 finite-difference Γ-point phonons with their ground state (16 atoms, 96 k-points): 13 min on 16 vCPUs (AMD EPYC).", "r²SCAN DFPT permittivity and Born charges with their ground state (16 atoms, 96 k-points, 512-point k-mesh for the field's response in a reduced basis): 13 min on 16 vCPUs (AMD EPYC).", "Together these used 6.8 vCPU-hours."]}}